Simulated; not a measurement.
{"series": "Single impacts of Ar at 35 eV on a free monolayer of h-BN, along the normal", "what_changes": "the aim", "about": "These values are gathered from the members' own records, and the series may have further members that aren't given here. A pair of members is compared in the methods that have both. The methods disagree on it if two put it in opposite orders, each by more than any stated margin, and it's otherwise too close to tell if one is within that margin. Signs are counted likewise. A percentage is null where the mean size is within the margin. Agreement between methods doesn't show that they're right.", "quantities": [{"quantity": "the share of its energy that the projectile takes away, in %", "methods_and_checks": ["Each value is from one trajectory of a neutral atom into a slab at rest, by Born–Oppenheimer dynamics in VASP in the functional that is named. It hasn't been checked against measurements. The periodic cells are small, which can change what leaves and the damage. Such cells were tested against much larger ones with Ar, on a learned potential. Where either cell lost an atom off its top, both lost as many in about 70%. The counts of broken bonds differed by 28% of their mean. Bonds are judged by distance."], "members": [{"member": "a point 0.1 Å from the highest B atom", "note": "In r²SCAN: The Ar is reflected, and keeps 1.10 eV (3.1% of its energy). Nothing else leaves within 275 fs. No bond is left broken or new.", "r²SCAN": 3.1}, {"member": "a point 0.1 Å from the middle of the widest gap between the top atoms", "note": "In r²SCAN: The Ar is reflected, and keeps 1.92 eV (5.5% of its energy). Nothing else leaves within 194 fs. No bond is left broken or new.", "r²SCAN": 5.5}, {"member": "point 1 of an evenly scattered sequence", "note": "In r²SCAN: The Ar is reflected, and keeps 0.76 eV (2.2% of its energy). Nothing else leaves within 277 fs. No bond is left broken or new.", "r²SCAN": 2.2}]}, {"quantity": "the projectile's greatest depth beneath the host's highest atom, in Å", "methods_and_checks": ["Each value is from one trajectory of a neutral atom into a slab at rest, by Born–Oppenheimer dynamics in VASP in the functional that is named. It hasn't been checked against measurements."], "members": [{"member": "a point 0.1 Å from the highest B atom", "r²SCAN": -0.6}, {"member": "a point 0.1 Å from the middle of the widest gap between the top atoms", "r²SCAN": -0.28}, {"member": "point 1 of an evenly scattered sequence", "r²SCAN": -0.47}]}, {"quantity": "the greatest kinetic energy of any of the slab's atoms, in eV", "methods_and_checks": ["Each value is from one trajectory of a neutral atom into a slab at rest, by Born–Oppenheimer dynamics in VASP in the functional that is named. It hasn't been checked against measurements."], "members": [{"member": "a point 0.1 Å from the highest B atom", "r²SCAN": 9.66}, {"member": "a point 0.1 Å from the middle of the widest gap between the top atoms", "r²SCAN": 4.27}, {"member": "point 1 of an evenly scattered sequence", "r²SCAN": 10.62}]}, {"quantity": "the potential energy at the step with the greatest force on the projectile, in eV", "methods_and_checks": ["Single points in VASP on structures from one r²SCAN trajectory for each member, counted from the slab at rest and the projectile far away. All the methods share those structures, and what an impact leaves is partly chance, so their agreement doesn't make a jump between members a trend. No such energy has been checked against a measurement."], "members": [{"member": "a point 0.1 Å from the highest B atom", "r²SCAN": 17.39, "r²SCAN+rVV10": 17.24, "PBEsol": 16.34, "RPBE": 17.73, "HSE06": 17.25}, {"member": "a point 0.1 Å from the middle of the widest gap between the top atoms", "r²SCAN": 16.32, "r²SCAN+rVV10": 16.18, "PBEsol": 15.12, "RPBE": 16.5}, {"member": "point 1 of an evenly scattered sequence", "r²SCAN": 16.11, "r²SCAN+rVV10": 15.96, "PBEsol": 15.11, "RPBE": 16.41}], "agreement": {"margin": 0.2, "all methods": {"on_each_member's_sign": {"agree": 3, "disagree": 0}, "on_each_pair's_order": {"agree": 2, "disagree": 0, "too_close_to_tell": 1}}, "r²SCAN+rVV10 against r²SCAN": {"on_each_member's_sign": {"agree": 3, "disagree": 0}, "on_each_pair's_order": {"agree": 3, "disagree": 0}, "mean_difference": -0.147, "mean_absolute_difference_as_percent_of_the_mean_size": 0.9, "mean_absolute_difference_in_changes_between_members_as_percent_of_their_mean_size": 0.8}, "PBEsol against r²SCAN": {"on_each_member's_sign": {"agree": 3, "disagree": 0}, "on_each_pair's_order": {"agree": 2, "disagree": 0, "too_close_to_tell": 1}, "mean_difference": -1.08, "mean_absolute_difference_as_percent_of_the_mean_size": 6.5, "mean_absolute_difference_in_changes_between_members_as_percent_of_their_mean_size": 15.6}, "RPBE against r²SCAN": {"on_each_member's_sign": {"agree": 3, "disagree": 0}, "on_each_pair's_order": {"agree": 2, "disagree": 0, "too_close_to_tell": 1}, "mean_difference": 0.273, "mean_absolute_difference_as_percent_of_the_mean_size": 1.6, "mean_absolute_difference_in_changes_between_members_as_percent_of_their_mean_size": 12.5}}}]}